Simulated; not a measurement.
{"material": "I-42d MgGeP₂(001) on F-43m BN(100)", "family": "junctions of semiconductors and insulators", "design": {"substrate": "BN F-43m", "film": "MgGeP2", "fit": 1}, "method": "One abrupt interface between two stoichiometric slabs in vacuum, at 0 K, with the film strained to the substrate. Indices are on the axes of each space group's standard setting. Each crystal was relaxed beforehand in r²SCAN+rVV10 in VASP. The learned potential PET-MAD ranked its faces and endings, and with D3 chose the arrangement, and but for magnetic metals and some other magnets set the film's thinning and inner displacements and each slab's far face, which DFT holds as they are. r²SCAN+rVV10 in our DFT code (PAW, 480 eV, dipole correction) relaxed up to 6 Å on each side of the interface, and the same atoms of each slab alone, for up to three pairs of endings. The values are those of the pair with the highest work of separation less the cost of its two cuts, which is the potential's less what the bare slabs gain in DFT. Band edges are those of the unstrained bulk crystals in HSE06, plus any spin–orbit shift from r²SCAN in VASP, lined up by the atoms' potentials in each slab's middle, and followed to the interface along any field there.", "check_against_measurements": {"summary": "The valence offsets were compared with published measurements on 103 pairs, whatever face was measured, and the conduction offsets on 40, many of them derived from measured gaps. They were 0.91 and 0.93 eV off (root mean square). Half of the valence offsets were within 0.38 eV, but 19 missed by over 1 eV, and the worst by 3.9 eV. Sorted afterwards, those with a face that is said to be made neutral by a partly filled plane, or with a warning of a field, did no better than predicting no change, and those with a gap of over 6 eV were about 1.2 eV off. The work and the dipole are unchecked. About a fifth of the library was added after this comparison: most of its magnets, ordered alloys and semimetals, every crystal of over 24 atoms, and those with Pr, Nd or a noble gas.", "properties": {"valence offset": {"bar": "missed, with a mean error in a change of 0.92 eV, against a bar of 0.35 and 1.76 for predicting no change", "least_change_taken_as_resolved": "0.95 eV"}, "conduction offset": {"bar": "missed, with a mean error in a change of 0.70 eV, against a bar of 0.35 and 1.42 for predicting no change", "least_change_taken_as_resolved": "0.95 eV"}}}, "known_limit": "Our DFT code often warns that a k-mesh, which is shifted off Γ, lacks the crystal's symmetry. For 107 bulk crystals with that warning, the HSE06 gaps were within 0.1 eV of VASP's. Its effect on the slabs is untested.", "warnings": ["Nothing tests how far the two crystals would react in time, or whether this interface could be grown. Other faces, endings or oxygen contents can give very different values."], "caution": "Some of these results are doubtful; see the notes after them.", "substrate": {"formula": "BN", "space_group": "F-43m", "lattice_lengths_A": [3.611, 3.611, 3.611], "face": "(100)", "cells_in_the_ending": 2, "outer_planes_before_relaxing": "N, B₂ at 0.9 Å, N₂ at 1.8 Å, B₂ at 2.7 Å", "on_the_relaxed_bare_face": "each element's outermost atom lies at a depth of 0.0 Å for N and 0.9 Å for B", "hse06_gap_eV": 5.79, "r2scan_rvv10_gap_without_spin_orbit_coupling_eV": 4.96, "spin_orbit_coupling_included": false, "bare_ionisation_energy_eV": 10.16, "bare_electron_affinity_eV": 4.37}, "film": {"formula": "MgGeP2", "space_group": "I-42d", "lattice_lengths_A": [5.746, 5.746, 10.588], "face": "(001)", "cells_in_the_ending": 1, "outer_planes_before_relaxing": "P, MgGe at 1.3 Å, P₂ at 2.6 Å (the cut goes through a plane of P₂, and leaves it partly filled, with P)", "on_the_relaxed_bare_face": "each element's outermost atom lies at a depth of 0.0 Å for P, 1.4 Å for Mg and 1.5 Å for Ge", "note": "The lattice lengths are the unstrained crystal's, and the bare levels the strained film's.", "hse06_gap_eV": 2.09, "r2scan_rvv10_gap_without_spin_orbit_coupling_eV": 1.67, "spin_orbit_coupling_included": true, "bare_ionisation_energy_eV": 5.81, "bare_electron_affinity_eV": 3.72}, "fit": "2 cells of MgGeP₂(001) on 10 of BN(100), with [1-10] along [02-1], in 65.2 Å² and 216 atoms; the film is strained by −0.6% and −0.6% in the plane and +0.9% along its normal", "values": {"valence_offset_eV": 1.66, "conduction_offset_eV": -2.05, "work_of_separation_J_per_m2": 2.41, "shortest_distance_across_A": 1.79, "interface_dipole_eV": -2.7, "alignment": "straddling (type I), with the lower conduction edge in MgGeP₂ and the higher valence edge in MgGeP₂"}, "standard_errors": {"work_of_separation_J_per_m2": 0.24, "valence_offset_eV": 0.07, "conduction_offset_eV": 0.07, "interface_dipole_eV": 1.86, "shortest_distance_across_A": 0.02}, "definitions": {"valence_offset_eV": "The film's valence edge less the substrate's.", "conduction_offset_eV": "The film's conduction edge less the substrate's.", "work_of_separation_J_per_m2": "The energy to part the interface into two relaxed slabs, with the film still strained.", "shortest_distance_across_A": "The shortest distance between an atom of the substrate and one of the film.", "interface_dipole_eV": "How far joining raises the film's levels against the substrate's, from where a common vacuum level puts them.", "standard_errors": "Rough allowances for tied endings, a field in a slab, charge in r²SCAN's bands or a semimetal's gap on the k-mesh. They aren't statistical, and leave out the method's own error."}, "search": ["the learned potential PET-MAD, with D3's dispersion, relaxed 64 placings of 2 pairs of endings, and has a work of separation of 2.09 J/m² for this one", "BN(100) is made neutral by a partly filled outer plane, and ends, before relaxing and in 2 cells of its face, in N, B₂ at 0.9 Å, N₂ at 1.8 Å, B₂ at 2.7 Å", "MgGeP₂ ends, before relaxing and in one cell of its face, in P, MgGe at 1.3 Å, P₂ at 2.6 Å (the cut goes through a plane of P₂, and leaves it partly filled, with P)"], "other_endings": ["in the same DFT with BN ending in B, N₂ at 0.9 Å, B₂ at 1.8 Å, N₂ at 2.7 Å, which ranks 0.45 J/m² behind: valence offset +1.51 eV, conduction offset −2.19 eV, dipole +1.03 eV and work of separation 1.93 J/m², with a bare ionisation energy of 6.29 eV for BN and P–N nearest across (its joined cell's furthest atom, of P, moved 1.86 Å; less sure, for a rearranged joined cell, a rearranged bare slab and the start of a reaction or of mixing)", "another pair of endings ties with the first, in this ranking or in the potential's alone, so its values could have come first"], "bonding": "shortest distance across 1.79 Å (P–N, the film's atom first); contacts within 1.17 times their covalent radii and 0.7 Å of both atoms' shortest: P–N 3.1 per nm² at 1.79–1.80 Å, Ge–N 3.1 per nm² at 1.84–1.87 Å, Mg–N 4.6 per nm² at 1.93–2.27 Å, P–B 4.6 per nm² at 2.04–2.16 Å, Mg–B 1.5 per nm² at 2.31 Å", "structure": {"cell_A": [[-2.553, 7.659, 0.0], [-7.659, -2.553, 0.0], [0.0, 0.0, 48.0]], "symbols": "N B B N N B B N N B B N N B B N N B B N N B B N N B B N N B B N N B B N N B B N N B B N N B B N N B B N N B B N N B B N N B B N N B B N N B B N N B B N N B B N N B B N N B B N N B B N N B B N N B B N N B B N N B B N N B B N N B B N N B B N N B B N N B B N N B B N N B B N N B B N N B B N N B B N N B B N N B B N N B B N P Mg Ge P P Mg Ge P P Mg Ge P P Mg Ge P P Mg Ge P P Mg Ge P P Mg Ge P P Mg Ge P P Mg Ge P P Mg Ge P P Mg Ge P P Mg Ge P P Mg Ge P P Mg Ge P", "substrate_atoms": 160, "positions_from_the_learned_potential_A": [[-5.11, 3.83, 7.23], [-6.1, 3.83, 8.19], [-6.67, 1.28, 8.19], [-6.38, 2.55, 9.01], [-3.83, 2.55, 9.01], [-5.11, 0.02, 9.94], [-5.11, 2.53, 9.94], [-5.11, 3.83, 10.82], [-5.11, 1.28, 10.83], [-6.38, 3.83, 11.73], [-6.38, 1.28, 11.73], [-6.38, 2.55, 12.63], [-3.83, 2.55, 12.63], [-5.11, 0.0, 13.53], [-5.11, 2.55, 13.53], [-5.11, 3.83, 14.43], [-5.11, 1.28, 14.43], [-3.83, 1.28, 15.34], [-6.38, 1.28, 15.34], [-6.38, 2.55, 16.24], [-3.83, 2.55, 16.24], [-5.11, -0.0, 17.14], [-5.11, 2.55, 17.14], [-5.11, 3.83, 18.05], [-5.12, 1.28, 18.03], [-3.83, 1.29, 18.88], [-6.4, 1.27, 18.89], [-6.39, 2.6, 19.86], [-3.85, 2.52, 19.86], [-5.11, 0.23, 20.53], [-5.12, 2.3, 20.57], [-5.24, 1.25, 21.59], [-5.11, -1.27, 7.23], [-6.1, -1.28, 8.19], [-9.22, 3.83, 8.19], [-8.94, 5.11, 9.01], [-6.38, 5.11, 9.01], [-7.66, 2.57, 9.94], [-7.66, 5.09, 9.94], [-5.11, -1.28, 10.82], [-7.66, 3.83, 10.83], [-6.38, -1.28, 11.73], [-8.94, 3.83, 11.73], [-8.94, 5.11, 12.63], [-6.38, 5.11, 12.63], [-7.66, 2.55, 13.53], [-7.66, 5.11, 13.53], [-5.11, -1.28, 14.43], [-7.66, 3.83, 14.43], [-6.38, 3.83, 15.34], [-8.94, 3.83, 15.34], [-8.94, 5.11, 16.24], [-6.38, 5.11, 16.24], [-7.66, 2.55, 17.14], [-7.66, 5.11, 17.14], [-5.09, -1.28, 18.04], [-7.66, 3.82, 18.06], [-6.37, 3.84, 18.92], [-8.96, 3.79, 18.96], [-8.93, 5.09, 19.86], [-6.38, 5.16, 19.88], [-7.67, 2.76, 20.78], [-7.67, 4.88, 20.63], [-7.67, 3.95, 21.66], [-7.66, 1.28, 7.23], [-8.66, 1.28, 8.19], [-1.56, 1.28, 8.19], [-1.28, 2.55, 9.01], [-6.38, 0.0, 9.01], [-7.66, -2.53, 9.94], [-7.66, -0.02, 9.94], [-7.66, 1.28, 10.82], [-7.66, -1.28, 10.83], [-1.28, 3.83, 11.73], [-1.28, 1.28, 11.73], [-1.28, 2.55, 12.63], [-6.38, 0.0, 12.63], [-7.66, -2.55, 13.53], [-7.66, 0.0, 13.53], [-7.66, 1.28, 14.43], [-7.66, -1.28, 14.43], [-6.38, -1.28, 15.34], [-1.28, 1.28, 15.34], [-1.28, 2.55, 16.24], [-6.38, 0.0, 16.24], [-2.55, 7.66, 17.14], [-7.66, -0.0, 17.14], [-7.67, 1.28, 18.06], [-7.65, -1.27, 18.03], [-6.37, -1.3, 18.9], [-1.24, 1.3, 18.93], [-1.25, 2.53, 19.89], [-6.36, -0.04, 19.8], [-7.65, -2.45, 20.77], [-7.6, -0.08, 20.77], [-7.56, -1.29, 21.62], [-2.56, 6.39, 7.23], [-3.55, 6.38, 8.19], [-4.12, 3.83, 8.19], [-3.83, 5.11, 9.01], [-8.94, 2.55, 9.01], [-2.55, 2.57, 9.94], [-2.55, 5.09, 9.94], [-2.55, 6.38, 10.82], [-2.55, 3.83, 10.83], [-3.83, 6.38, 11.73], [-3.83, 3.83, 11.73], [-3.83, 5.11, 12.63], [-8.94, 2.55, 12.63], [-2.55, 2.55, 13.53], [-2.55, 5.11, 13.53], [-2.55, 6.38, 14.43], [-2.55, 3.83, 14.43], [-1.28, 3.83, 15.34], [-3.83, 3.83, 15.34], [-3.83, 5.11, 16.24], [-8.94, 2.55, 16.24], [-2.55, 2.55, 17.14], [-2.55, 5.11, 17.14], [-2.55, 6.37, 18.06], [-2.55, 3.82, 18.07], [-1.28, 3.81, 19.0], [-3.84, 3.81, 18.95], [-3.87, 5.04, 19.89], [-8.95, 2.52, 19.95], [-2.54, 2.31, 20.82], [-2.62, 4.86, 20.88], [-2.58, 3.56, 21.71], [-2.56, 1.28, 7.23], [-3.55, 1.28, 8.19], [-4.12, -1.28, 8.19], [-3.83, -0.0, 9.01], [-1.28, 0.0, 9.01], [-5.11, 5.13, 9.94], [-2.55, -0.02, 9.94], [-2.55, 1.28, 10.82], [-5.11, 6.38, 10.83], [-3.83, 1.28, 11.73], [-3.83, -1.28, 11.73], [-3.83, 0.0, 12.63], [-1.28, 0.0, 12.63], [-5.11, 5.11, 13.53], [-2.55, 0.0, 13.53], [-2.55, 1.28, 14.43], [-5.11, 6.38, 14.43], [-3.83, 6.38, 15.34], [-3.83, -1.28, 15.34], [-3.83, 0.0, 16.24], [-1.28, 0.0, 16.24], [-5.11, 5.11, 17.14], [-2.55, -0.0, 17.14], [-2.54, 1.28, 18.04], [-5.1, 6.39, 18.06], [-3.81, 6.4, 18.94], [-3.83, -1.24, 18.91], [-3.82, 0.01, 19.85], [-1.23, 0.04, 19.82], [-5.1, 5.47, 20.61], [-2.5, 0.25, 20.69], [-4.92, 6.49, 21.62], [-0.61, 0.1, 40.77], [-6.68, -1.01, 39.51], [-7.09, 2.94, 39.12], [-7.15, 0.95, 37.97], [-8.07, 4.78, 38.09], [-5.0, 1.52, 36.73], [-1.25, 2.85, 36.61], [-4.49, -0.49, 35.3], [-0.51, 1.04, 35.35], [-7.62, 2.84, 33.99], [-6.34, -0.99, 33.99], [-8.41, 4.82, 32.65], [-6.83, 0.85, 32.65], [-1.24, 2.84, 31.32], [-5.07, 1.56, 31.32], [-0.67, 0.77, 29.98], [-4.35, -0.2, 29.98], [-6.34, -0.99, 28.65], [-7.62, 2.84, 28.65], [-7.08, 0.99, 27.32], [-8.04, 4.68, 27.26], [-5.05, 1.45, 25.85], [-1.27, 2.86, 26.11], [-4.79, -0.71, 24.42], [-1.01, 1.05, 24.67], [-7.47, 3.36, 23.51], [-6.96, -0.85, 23.32], [-6.96, 1.24, 22.21], [-5.72, 2.65, 40.77], [-4.13, 4.1, 39.51], [-1.99, 0.39, 39.12], [-4.6, 6.06, 37.97], [-2.96, 2.23, 38.09], [-2.45, 6.63, 36.73], [-6.36, 5.4, 36.61], [-1.94, 4.61, 35.3], [-5.62, 3.59, 35.35], [-2.51, 0.28, 33.99], [-3.79, 4.11, 33.99], [-3.3, 2.27, 32.65], [-4.28, 5.95, 32.65], [-6.34, 5.39, 31.32], [-2.51, 6.66, 31.32], [-5.78, 3.32, 29.98], [-1.8, 4.9, 29.98], [-3.79, 4.11, 28.65], [-2.51, 0.28, 28.65], [-4.58, 6.11, 27.31], [-3.08, 2.11, 27.33], [-2.55, 6.78, 26.0], [-6.27, 5.36, 25.88], [-1.66, 4.74, 24.83], [-5.25, 3.64, 24.52], [-2.97, 0.33, 23.01], [-3.26, 4.23, 23.33], [-3.19, 6.31, 22.18]], "relaxed_positions_A": [[-5.11, 3.83, 7.23], [-6.1, 3.83, 8.19], [-6.67, 1.28, 8.19], [-6.38, 2.55, 9.01], [-3.83, 2.55, 9.01], [-5.11, 0.02, 9.94], [-5.11, 2.53, 9.94], [-5.11, 3.83, 10.82], [-5.11, 1.28, 10.83], [-6.38, 3.83, 11.73], [-6.38, 1.28, 11.73], [-6.38, 2.55, 12.63], [-3.83, 2.55, 12.63], [-5.11, 0.0, 13.53], [-5.11, 2.55, 13.53], [-5.11, 3.83, 14.43], [-5.11, 1.28, 14.43], [-3.83, 1.28, 15.34], [-6.38, 1.28, 15.34], [-6.38, 2.55, 16.24], [-3.83, 2.55, 16.24], [-5.11, 0.0, 17.14], [-5.11, 2.55, 17.14], [-5.11, 3.83, 18.05], [-5.12, 1.28, 18.03], [-3.84, 1.24, 18.91], [-6.4, 1.25, 18.94], [-6.37, 2.6, 19.91], [-3.85, 2.48, 19.86], [-5.11, -0.26, 20.67], [-5.11, 2.2, 20.6], [-5.22, 1.17, 21.64], [-5.11, -1.27, 7.23], [-6.1, -1.28, 8.19], [-9.22, 3.83, 8.19], [-8.94, 5.11, 9.01], [-6.38, 5.11, 9.01], [-7.66, 2.57, 9.94], [-7.66, 5.09, 9.94], [-5.11, -1.28, 10.82], [-7.66, 3.83, 10.83], [-6.38, -1.28, 11.73], [-8.94, 3.83, 11.73], [-8.94, 5.11, 12.63], [-6.38, 5.11, 12.63], [-7.66, 2.55, 13.53], [-7.66, 5.11, 13.53], [-5.11, -1.28, 14.43], [-7.66, 3.83, 14.43], [-6.38, 3.83, 15.34], [-8.94, 3.83, 15.34], [-8.94, 5.11, 16.24], [-6.38, 5.11, 16.24], [-7.66, 2.55, 17.14], [-7.66, 5.11, 17.14], [-5.1, -1.28, 18.02], [-7.65, 3.83, 18.07], [-6.36, 3.86, 18.97], [-8.94, 3.84, 18.99], [-8.95, 5.13, 19.83], [-6.36, 5.17, 19.84], [-7.67, 2.91, 20.84], [-7.67, 5.34, 20.77], [-7.65, 4.11, 21.64], [-7.66, 1.28, 7.23], [-8.66, 1.28, 8.19], [-1.56, 1.28, 8.19], [-1.28, 2.55, 9.01], [-6.38, 0.0, 9.01], [-7.66, -2.53, 9.94], [-7.66, -0.02, 9.94], [-7.66, 1.28, 10.82], [-7.66, -1.28, 10.83], [-1.28, 3.83, 11.73], [-1.28, 1.28, 11.73], [-1.28, 2.55, 12.63], [-6.38, 0.0, 12.63], [-7.66, -2.55, 13.53], [-7.66, 0.0, 13.53], [-7.66, 1.28, 14.43], [-7.66, -1.28, 14.43], [-6.38, -1.28, 15.34], [-1.28, 1.28, 15.34], [-1.28, 2.55, 16.24], [-6.38, 0.0, 16.24], [-2.55, 7.66, 17.14], [-7.66, 0.0, 17.14], [-7.67, 1.28, 18.06], [-7.66, -1.27, 18.01], [-6.4, -1.29, 18.91], [-1.25, 1.31, 18.93], [-1.27, 2.55, 19.88], [-6.38, -0.03, 19.79], [-7.64, -2.43, 20.73], [-7.61, -0.07, 20.77], [-7.63, -1.29, 21.61], [-2.56, 6.39, 7.23], [-3.55, 6.38, 8.19], [-4.12, 3.83, 8.19], [-3.83, 5.11, 9.01], [-8.94, 2.55, 9.01], [-2.55, 2.57, 9.94], [-2.55, 5.09, 9.94], [-2.55, 6.38, 10.82], [-2.55, 3.83, 10.83], [-3.83, 6.38, 11.73], [-3.83, 3.83, 11.73], [-3.83, 5.11, 12.63], [-8.94, 2.55, 12.63], [-2.55, 2.55, 13.53], [-2.55, 5.11, 13.53], [-2.55, 6.38, 14.43], [-2.55, 3.83, 14.43], [-1.28, 3.83, 15.34], [-3.83, 3.83, 15.34], [-3.83, 5.11, 16.24], [-8.94, 2.55, 16.24], [-2.55, 2.55, 17.14], [-2.55, 5.11, 17.14], [-2.54, 6.37, 18.05], [-2.56, 3.83, 18.08], [-1.28, 3.84, 19.02], [-3.85, 3.8, 18.97], [-3.86, 5.06, 19.88], [-8.95, 2.56, 19.97], [-2.56, 2.36, 20.82], [-2.62, 4.91, 20.86], [-2.61, 3.6, 21.7], [-2.56, 1.28, 7.23], [-3.55, 1.28, 8.19], [-4.12, -1.28, 8.19], [-3.83, -0.0, 9.01], [-1.28, 0.0, 9.01], [-5.11, 5.13, 9.94], [-2.55, -0.02, 9.94], [-2.55, 1.28, 10.82], [-5.11, 6.38, 10.83], [-3.83, 1.28, 11.73], [-3.83, -1.28, 11.73], [-3.83, 0.0, 12.63], [-1.28, 0.0, 12.63], [-5.11, 5.11, 13.53], [-2.55, 0.0, 13.53], [-2.55, 1.28, 14.43], [-5.11, 6.38, 14.43], [-3.83, 6.38, 15.34], [-3.83, -1.28, 15.34], [-3.83, 0.0, 16.24], [-1.28, 0.0, 16.24], [-5.11, 5.11, 17.14], [-2.55, 0.0, 17.14], [-2.55, 1.28, 18.04], [-5.09, 6.38, 18.03], [-3.8, 6.4, 18.93], [-3.82, -1.26, 18.89], [-3.82, -0.01, 19.8], [-1.25, 0.03, 19.81], [-5.12, 5.45, 20.59], [-2.52, 0.17, 20.65], [-4.95, 6.48, 21.6], [-0.68, 0.13, 40.76], [-6.74, -0.98, 39.5], [-7.16, 2.97, 39.11], [-7.22, 0.98, 37.96], [-8.13, 4.81, 38.08], [-5.07, 1.55, 36.72], [-1.32, 2.88, 36.6], [-4.56, -0.46, 35.29], [-0.58, 1.07, 35.34], [-7.68, 2.87, 33.98], [-6.41, -0.96, 33.98], [-8.47, 4.86, 32.64], [-6.89, 0.88, 32.64], [-1.3, 2.87, 31.31], [-5.13, 1.59, 31.31], [-0.74, 0.8, 29.97], [-4.42, -0.17, 29.97], [-6.41, -0.96, 28.64], [-7.68, 2.87, 28.64], [-7.14, 1.01, 27.32], [-8.12, 4.71, 27.24], [-5.11, 1.49, 25.86], [-1.32, 2.88, 26.06], [-4.9, -0.68, 24.48], [-1.17, 1.08, 24.6], [-7.49, 3.41, 23.43], [-7.05, -0.88, 23.3], [-6.92, 1.22, 22.2], [-5.78, 2.69, 40.76], [-4.19, 4.13, 39.5], [-2.05, 0.42, 39.11], [-4.67, 6.09, 37.96], [-3.03, 2.26, 38.08], [-2.52, 6.66, 36.72], [-6.42, 5.43, 36.6], [-2.01, 4.64, 35.29], [-5.68, 3.62, 35.34], [-2.58, 0.31, 33.98], [-3.85, 4.14, 33.98], [-3.37, 2.3, 32.64], [-4.34, 5.98, 32.64], [-6.41, 5.42, 31.31], [-2.58, 6.7, 31.31], [-5.84, 3.35, 29.97], [-1.86, 4.93, 29.97], [-3.85, 4.14, 28.64], [-2.58, 0.31, 28.64], [-4.65, 6.14, 27.3], [-3.13, 2.15, 27.33], [-2.65, 6.85, 25.95], [-6.34, 5.4, 25.88], [-1.7, 4.8, 24.83], [-5.28, 3.69, 24.54], [-3.41, 0.41, 22.77], [-3.29, 4.28, 23.3], [-3.25, 6.36, 22.19]], "largest_force_eV_per_A": 0.227}, "notes_on_the_results": {"warnings": ["Alone, the slab of BN has states deep in its gap, as a face that isn't fully reconstructed does. Its bare levels, the dipole and the work may therefore be far from a real surface's, and so may the line-up where the crystals hardly bond.", "MgGeP₂'s bare levels, and so the dipole, are those of its partly filled plane, and may be far from a real surface's. So may the line-up, where the crystals hardly bond.", "The crystals have begun to react or mix, and the values include that. These atoms have lost at least half of their shortest bonds to their own crystal, and are bonded to the other: 1 P of MgGeP₂ (from Mg to N).", "Alone, the slab of MgGeP₂ has rearranged, moving an atom of P by 1.5 Å. Its bare levels are that slab's, and the work is measured against it."]}, "run_times": ["structure search with the learned potential PET-MAD and D3 (216 atoms): 967 s on 16 vCPUs (AMD EPYC).", "r²SCAN+rVV10 potentials and edges of a bulk crystal in our DFT code, 2 runs (2 to 8 atoms): 5 s each on 16 vCPUs (AMD EPYC).", "HSE06 band edges of a bulk crystal in our DFT code, 2 runs (2 to 8 atoms): 6 to 10 s each on 16 vCPUs (AMD EPYC).", "r²SCAN+rVV10 relaxation of a slab in our DFT code, 6 runs (56 to 216 atoms): 54 to 1,645 s each on 16 vCPUs (AMD EPYC, Intel Xeon).", "r²SCAN+rVV10 single point of a slab in our DFT code, 5 runs (56 to 216 atoms): 62 to 244 s each on 16 vCPUs (AMD EPYC, Intel Xeon)."]}